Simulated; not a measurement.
{"material": "Cmcm ScGe₂(010) on Pna2₁ MgGeN₂(010)", "family": "metals on semiconductors and insulators", "design": {"substrate": "MgGeN2", "film": "ScGe2", "fit": 1}, "method": "One abrupt interface between two stoichiometric slabs in vacuum, at 0 K, with the film strained to the substrate. Indices are on the axes of each space group's standard setting. Each crystal was relaxed beforehand in r²SCAN+rVV10 in VASP. The learned potential PET-MAD ranked its faces and endings, and with D3 chose the arrangement, and but for magnetic metals and some other magnets set the film's thinning and inner displacements and each slab's far face, which DFT holds as they are. r²SCAN+rVV10 in our DFT code (PAW, 480 eV, dipole correction) relaxed up to 6 Å on each side of the interface, and the same atoms of each slab alone, for up to three pairs of endings. The values are those of the pair with the highest work of separation less the cost of its two cuts, which is the potential's less what the bare slabs gain in DFT. Band edges are those of the unstrained bulk crystals in HSE06, plus any spin–orbit shift from r²SCAN in VASP, lined up by the atoms' potentials in each slab's middle, and followed to the interface along any field there.", "check_against_measurements": {"summary": "The barriers were compared with published measurements on 249 pairs, whatever face was measured and with a pair's two barriers related by its measured gap, and were 0.45 eV off for electrons and 0.53 for holes (root mean square), with the largest misses on wide gaps. Their differences between two substrates under one metal beat predicting none, though for electrons only narrowly without the gaps of over 5 eV, but those between two metals on one substrate didn't: they were 0.44 eV off against 0.38, though 70% of those measured at 0.2 eV or more had the right sign. The works were compared with those of 62 pairs, mostly from liquid drops on ceramics or glass and then raised by 28% (the median by which the solid metals' calculated surface energies exceed their liquids' measured surface tensions), and were 0.76 J/m² too high on average, most of all on nitrides, SiC and diamond, and their differences were worse than predicting none (1.04 against 0.54 J/m²). The dipole is unchecked. Where two metals' barriers were calculated to differ by 0.65 eV or more, the measured difference was typically a third of that, so a ranking of metals is the calculation's, and may not hold in real contacts. The 25 electron barriers that were calculated at 0.6 eV or less, with 1.5 eV or more for holes, were 0.5 eV too low on average. About a fifth of the library was added after this comparison: most of its magnets, ordered alloys and semimetals, every crystal of over 24 atoms, and those with Pr, Nd or a noble gas. Eleven electron barriers with those metals, seven of them Cr's, were then 0.77 eV off, or 0.43 without Cr on BN, which was 2.2 eV too low. Three more were stopped unfinished.", "properties": {"electron barrier": {"bar": "missed, with an error in a change of substrate of 0.63 eV, against a bar of 0.40 and 1.31 for predicting no change", "least_change_taken_as_resolved": "0.65 eV"}, "hole barrier": {"bar": "missed, with an error in a change of substrate of 0.80 eV, against a bar of 0.40 and 1.71 for predicting no change", "least_change_taken_as_resolved": "0.8 eV"}}, "failed": {"a barrier's change between two metals on one substrate": "an error of 0.44 eV, against a bar of 0.40 and 0.38 for predicting no change", "work of separation": "an error in a change of 1.04 J/m², against a bar of 0.45 and 0.54 for predicting no change"}}, "known_limit": "Against measurements of liquid metals on crystals with a gap, this method's works of separation did worse than predicting no change. They are those of ideal, clean faces, and can be many times the measured ones, above all on diamond, SiC and nitrides.", "warnings": ["Nothing tests how far the two crystals would react in time, or whether this interface could be grown. Other faces, endings or oxygen contents can give very different values."], "substrate": {"formula": "MgGeN2", "space_group": "Pna2_1", "lattice_lengths_A": [5.491, 6.593, 5.162], "face": "(010)", "cells_in_the_ending": 1, "outer_planes_before_relaxing": "MgGeN₂, MgGeN₂ at 1.8 Å", "on_the_relaxed_bare_face": "each element's outermost atom lies at a depth of 0.0 Å for N, 0.2 Å for Mg and 0.4 Å for Ge", "hse06_gap_eV": 4.17, "r2scan_rvv10_gap_without_spin_orbit_coupling_eV": 3.33, "spin_orbit_coupling_included": true, "bare_ionisation_energy_eV": 6.53, "bare_electron_affinity_eV": 2.37}, "film": {"formula": "ScGe2", "space_group": "Cmcm", "lattice_lengths_A": [3.868, 14.955, 3.777], "face": "(010)", "cells_in_the_ending": 1, "outer_planes_before_relaxing": "Sc, Ge at 0.7 Å, Ge at 2.4 Å", "on_the_relaxed_bare_face": "each element's outermost atom lies at a depth of 0.0 Å for Sc and 0.4 Å for Ge", "note": "The lattice lengths are the unstrained crystal's, and the bare levels the strained film's.", "bare_work_function_eV": 2.7}, "fit": "2 cells of ScGe₂(010) on 1 of MgGeN₂(010), with [10-1] along [001], in 28.3 Å² and 72 atoms; the film is strained by +1.8% and −4.7% in the plane and +1.8% along its normal", "values": {"electron_barrier_eV": 0.92, "hole_barrier_eV": 3.25, "work_of_separation_J_per_m2": 2.74, "shortest_distance_across_A": 2.04, "interface_dipole_eV": -0.59}, "standard_errors": {"work_of_separation_J_per_m2": 0.03, "interface_dipole_eV": 0.02, "shortest_distance_across_A": 0.01}, "definitions": {"electron_barrier_eV": "The substrate's conduction edge less the Fermi level.", "hole_barrier_eV": "The Fermi level less the substrate's valence edge.", "work_of_separation_J_per_m2": "The energy to part the interface into two relaxed slabs, with the film still strained.", "shortest_distance_across_A": "The shortest distance between an atom of the substrate and one of the film.", "interface_dipole_eV": "How far joining raises the film's levels against the substrate's, from where a common vacuum level puts them.", "standard_errors": "Rough allowances for tied endings, a field in a slab, charge in r²SCAN's bands or a semimetal's gap on the k-mesh. They aren't statistical, and leave out the method's own error."}, "search": ["the learned potential PET-MAD, with D3's dispersion, relaxed 64 placings of 4 pairs of endings, and has a work of separation of 2.89 J/m² for this one", "MgGeN₂ ends, before relaxing and in one cell of its face, in MgGeN₂, MgGeN₂ at 1.8 Å", "ScGe₂ ends, before relaxing and in one cell of its face, in Sc, Ge at 0.7 Å, Ge at 2.4 Å"], "other_endings": ["in the same DFT with MgGeN₂ ending in another arrangement of the same planes, which ranks 0.05 J/m² behind: electron barrier 0.91 eV, hole barrier 3.26 eV, dipole −0.54 eV and work of separation 2.80 J/m², with a bare ionisation energy of 6.50 eV for MgGeN₂ and Sc–N nearest across (its joined cell's furthest atom, of Ge, moved 0.22 Å)", "in the same DFT with ScGe₂ ending in Ge₂, Sc at 2.2 Å, Ge at 2.9 Å, which ranks 0.54 J/m² behind: electron barrier 1.04 eV, hole barrier 3.12 eV, dipole +1.65 eV and work of separation 2.20 J/m², with a bare work function of 5.07 eV for ScGe₂ and Ge–N nearest across (its joined cell's furthest atom, of Ge, moved 0.27 Å)", "another pair of endings ties with the first, in this ranking or in the potential's alone, so its values could have come first"], "bonding": "shortest distance across 2.04 Å (Sc–N, the film's atom first); contacts within 1.17 times their covalent radii and 0.7 Å of both atoms' shortest: Sc–N 7.1 per nm² at 2.04–2.16 Å, Ge–Ge 3.5 per nm² at 2.67 Å, Ge–Mg 3.5 per nm² at 2.77 Å", "structure": {"cell_A": [[5.162, 0.0, 0.0], [0.0, 5.491, 0.0], [0.0, 0.0, 48.0]], "symbols": "N Ge Mg N N Mg Ge N N Ge Mg N N Mg Ge N N Ge Mg N N Mg Ge N N Ge Mg N N Mg Ge N N Ge Mg N N Mg Ge N N Ge Mg N N Mg Ge N Ge Ge Sc Ge Ge Sc Ge Ge Sc Ge Ge Sc Ge Ge Sc Ge Ge Sc Ge Ge Sc Ge Ge Sc", "substrate_atoms": 48, "positions_from_the_learned_potential_A": [[3.08, 2.25, 7.44], [2.46, 0.68, 7.87], [5.08, 2.25, 7.6], [0.71, 0.36, 7.71], [3.29, 5.14, 9.12], [2.57, 3.25, 9.17], [5.14, 5.09, 9.22], [0.48, 3.3, 9.33], [0.49, 0.56, 10.75], [5.11, 2.35, 10.86], [2.59, 0.47, 10.92], [3.26, 2.43, 10.98], [0.68, 3.08, 12.4], [5.16, 5.02, 12.5], [2.54, 3.15, 12.52], [3.07, 4.94, 12.64], [3.07, 2.2, 14.04], [2.54, 0.4, 14.16], [5.16, 2.28, 14.18], [0.68, 0.33, 14.28], [3.26, 5.16, 15.69], [2.58, 3.21, 15.8], [5.12, 5.09, 15.82], [0.49, 3.3, 15.93], [0.49, 0.55, 17.34], [5.12, 2.34, 17.45], [2.58, 0.47, 17.47], [3.26, 2.42, 17.58], [0.68, 3.08, 18.99], [5.16, 5.02, 19.1], [2.54, 3.15, 19.11], [3.07, 4.94, 19.23], [3.07, 2.2, 20.64], [2.54, 0.4, 20.75], [5.16, 2.28, 20.77], [0.69, 0.33, 20.89], [3.27, 5.16, 22.28], [2.58, 3.21, 22.38], [5.11, 5.09, 22.4], [0.48, 3.3, 22.55], [0.49, 0.56, 23.92], [5.12, 2.33, 24.04], [2.57, 0.46, 24.05], [3.26, 2.39, 24.18], [0.68, 3.05, 25.6], [0.01, 5.04, 25.62], [2.57, 3.2, 25.68], [3.07, 4.96, 25.75], [4.26, 3.98, 40.56], [4.25, 1.23, 40.55], [2.96, 2.6, 38.27], [2.96, 5.35, 37.56], [4.25, 1.23, 35.89], [4.25, 3.98, 35.14], [0.38, 2.6, 32.94], [2.97, 2.6, 32.9], [1.67, 3.97, 30.71], [4.25, 3.97, 30.06], [2.97, 2.59, 28.27], [0.39, 2.58, 27.68], [1.68, 1.23, 40.56], [1.67, 3.98, 40.55], [0.38, 5.35, 38.27], [0.38, 2.6, 37.56], [1.67, 3.98, 35.89], [1.67, 1.23, 35.14], [2.96, 5.35, 32.94], [0.38, 5.34, 32.9], [4.26, 1.22, 30.73], [1.67, 1.24, 30.08], [0.38, 5.36, 28.37], [2.96, 5.38, 27.75]], "relaxed_positions_A": [[3.08, 2.25, 7.44], [2.46, 0.68, 7.87], [5.08, 2.25, 7.6], [0.71, 0.36, 7.71], [3.29, 5.14, 9.12], [2.57, 3.25, 9.17], [5.14, 5.09, 9.22], [0.48, 3.3, 9.33], [0.49, 0.56, 10.75], [5.11, 2.35, 10.86], [2.59, 0.47, 10.92], [3.26, 2.43, 10.98], [0.68, 3.08, 12.4], [5.16, 5.02, 12.5], [2.54, 3.15, 12.52], [3.07, 4.94, 12.64], [3.07, 2.2, 14.04], [2.54, 0.4, 14.16], [5.16, 2.28, 14.18], [0.68, 0.33, 14.28], [3.26, 5.16, 15.69], [2.58, 3.21, 15.8], [5.12, 5.09, 15.82], [0.49, 3.3, 15.93], [0.49, 0.55, 17.34], [5.12, 2.34, 17.45], [2.58, 0.47, 17.47], [3.26, 2.42, 17.58], [0.68, 3.08, 18.99], [5.16, 5.02, 19.1], [2.54, 3.15, 19.11], [3.07, 4.94, 19.23], [3.07, 2.2, 20.64], [2.54, 0.4, 20.75], [5.16, 2.28, 20.77], [0.68, 0.33, 20.88], [3.26, 5.16, 22.28], [2.58, 3.21, 22.4], [5.12, 5.08, 22.4], [0.49, 3.29, 22.54], [0.5, 0.55, 23.91], [5.12, 2.32, 24.05], [2.58, 0.46, 24.06], [3.27, 2.39, 24.19], [0.69, 3.04, 25.6], [0.02, 5.04, 25.65], [2.58, 3.19, 25.71], [3.08, 4.96, 25.75], [4.25, 4.01, 40.56], [4.25, 1.26, 40.55], [2.96, 2.63, 38.27], [2.96, 5.37, 37.56], [4.25, 1.26, 35.89], [4.25, 4.0, 35.14], [0.38, 2.63, 32.94], [2.96, 2.62, 32.9], [1.68, 3.98, 30.7], [4.25, 4.0, 30.07], [2.98, 2.6, 28.29], [0.39, 2.61, 27.69], [1.67, 1.26, 40.56], [1.67, 4.0, 40.55], [0.38, 5.37, 38.27], [0.38, 2.63, 37.56], [1.67, 4.0, 35.89], [1.67, 1.26, 35.14], [2.96, 5.37, 32.94], [0.38, 5.37, 32.9], [4.24, 1.26, 30.72], [1.67, 1.26, 30.08], [0.38, 5.38, 28.37], [2.95, 5.38, 27.75]], "largest_force_eV_per_A": 0.075}, "run_times": ["structure search with the learned potential PET-MAD and D3 (72 atoms): 187 s on 16 vCPUs (AMD EPYC).", "r²SCAN+rVV10 potentials and edges of a bulk crystal in our DFT code (16 atoms): 9 s on 16 vCPUs (AMD EPYC).", "HSE06 band edges of a bulk crystal in our DFT code (16 atoms): 14 s on 16 vCPUs (AMD EPYC).", "r²SCAN+rVV10 relaxation of a slab in our DFT code, 7 runs (24 to 72 atoms): 37 to 180 s each on 16 vCPUs (AMD EPYC).", "r²SCAN+rVV10 single point of a slab in our DFT code, 7 runs (24 to 72 atoms): 28 to 157 s each on 16 vCPUs (AMD EPYC, Intel Xeon)."]}